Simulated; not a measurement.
{"subject": "Diffusion of P in place of Si, with one Si vacancy, along the coincidence interface of tetragonal MoSi2(110) with Ti-terminated TiN(111)", "series": ["Vacancies, alone or with a guest, diffusing along the coincidence interface of tetragonal MoSi2(110) with Ti-terminated TiN(111), in which the moving element changes", "Diffusion of P in place of Si, with one Si vacancy, along interfaces of MoSi2 (C11b), in which the liner or cap changes"], "method": "Plane-wave PAW r²SCAN, at a cutoff of 510 eV, with no spin–orbit coupling, zero-point energy, tunnelling or entropy. The periodic cell has 135 sites and one defect, 9.0 Å from its images. Its size is fixed, as are the atoms at its second interface, 13.6 Å away through the MoSi2 and 9.6 Å on the other side. The perfect crystal's cell has 81 sites, and meshes that are about as dense. The perfect crystal's lowest form was also relaxed in r²SCAN in a cell of 432 sites. That changes its lowest energy by -0.36 eV in r²SCAN, -0.28 eV in PBEsol and -0.29 eV in RPBE, and the segregation energies count from there. The perfect crystal's barriers are still the smaller cell's. A learned potential proposed the defect's forms and the hops between them, some of several atoms at once, from 4.5 Å into the MoSi2, where heights are negative, to 1.0 Å beyond the interface. The guest wasn't tried on the sites of the TiN or inside that, where it may lie lower. An optimiser of ours then relaxed on r²SCAN's forces the forms that might be lowest, and the forms and saddles of the lowest routes, aiming at 0.03 eV/Å, on 6 k-points and with a Gaussian smearing of 0.25 eV. Those runs had no spin. It passed by those of the host's hops that the potential, corrected by the case's DFT results, put about 0.3 eV or more under their route's top. Hops in which atoms pass from site to site in a ring round the cell, or that take an antisite about half its width from the rest of the defect, were left out. Each relaxed hop was traced from end to end, in steps that move no atom by more than about 1 Å, so a short one may have no points but its ends and its top. No frequencies were calculated. Each energy is a single point on 35 k-points, with a search for lower electronic states, extrapolated from a smearing of 0.15 eV. There the program solves a few k-points and interpolates to the rest, and the search's trials take a coarser mesh. The other methods are such single points on r²SCAN's deciding structures, on 35 k-points, scaled to their own volume of MoSi2: PBEsol (480 eV, lengths × 0.9978) and RPBE (480 eV, lengths × 1.0101). Lengths, charges and moments are r²SCAN's. A route is a chain of hops that carries P on without end, at least partly along the named direction, and its migration barrier is its highest point over that defect's lowest form. A guest and its vacancy or extra atom travel together, within about half the cell's width, so routes on which they part are left out. Of the host's atoms only Si was sent from site to site, so forms and routes with antisites weren't sought, though any that turned up count. They could raise or lower the barrier. Each migration barrier counts from the lowest state in its own cell, so where the interface binds the mover it can have a higher one than the crystal and still carry more.", "known_errors": "In random cases without a gap, a second search, twice as hard and on another potential, changed the easiest direction's value by 0.03 eV on average (2% of the mean value), and by over 0.1 eV in 4 of 32, and the other direction's by 0.02 eV on average (1% of the mean value), and by over 0.1 eV in 3 of 32. In tests, mostly of metals' grain boundaries, a new search in a cell of about twice the area changed the easiest direction's value by 0.15 eV on average (8% of the mean value), and by over 0.1 eV in 7 of 12, and the other direction's by 0.13 eV on average (6% of the mean value), and by over 0.1 eV in 3 of 11. One ordered boundary or interface at 0 K isn't a real one, which is more disordered and has many routes. In MoSi2 and WSi2 a defect's energy can converge slowly with the cell's size. So a weak binding's sign may differ at a lower coverage. ", "lab_check": "This sort missed its lab check, of activation energies along wires' interfaces. Differences between liners or caps were off by 0.39 eV, or 128% of their measured size. Real liners and caps are often amorphous, and ours are crystals.", "clean_interface": {"method": "r²SCAN", "surface_cells_of_wire_and_partner": [4, 9], "angle_between_their_shortest_lattice_vectors_deg": 0.1, "wire_strain_percent": 0, "partner_principal_strains_percent": [0.9, 0.6], "wire_thickness_A": 13.6, "partner_thickness_A": 9.6, "wire_atoms_in_a_full_layer": 12, "wire_atoms_added_at_the_interface": 0, "wires_outer_layers": [{"atoms": 12, "spacing_from_the_partners_first_layer_A": 2.34}], "pairs_across_the_interface": {"Mo-N": {"shortest_A": 3.6}, "Mo-Ti": {"shortest_A": 2.52, "within_3.77_A": {"pairs_per_nm2": 24.0, "mean_A": 3.26}}, "Si-N": {"shortest_A": 3.49}, "Si-Ti": {"shortest_A": 2.47, "within_3.25_A": {"pairs_per_nm2": 19.8, "mean_A": 2.66}}}, "work_of_separation_J_m2": 4.33, "work_of_parting_one_layer_within_the_wire_J_m2": 3.93, "found_by": "learned potentials' searches over translations and the number of the wire's formula units, with the lowest forms relaxed in r²SCAN. The orientation and termination were chosen, and the interface was kept sharp."}, "in_the_perfect_crystal": [{"defect": "P in place of Si, with one Si vacancy", "searched": {"PET-MAD": {"starts": 42, "forms": 12, "paths": 32}, "r²SCAN": {"forms": 6, "paths": 5}}, "forms": [{"form": "A", "P": {"neighbours_A": {"Mo": [2.52, 2.52, 2.52, 2.52, 2.79], "Si": [2.74, 2.74, 2.74, 2.74, 3.22, 3.22, 3.22, 3.22]}, "next_atom_beyond_those_A": 3.94, "Voronoi_volume_A3": 15.0, "from_the_nearest_Si_site_A": 0.2, "Bader_charge_e": -0.76}, "emptiest_Si_site_before_it_was_emptied": {"neighbours_A": {"Si": [2.58, 2.63, 2.63, 2.63, 2.63, 3.2, 3.2, 3.2, 3.2], "Mo": [2.6, 2.6, 2.6, 2.6, 2.62]}, "next_atom_beyond_those_A": 4.11, "Voronoi_volume_A3": 13.4}, "nearest_atom_to_that_site_now_A": 2.37, "P_to_that_A": 2.37, "over_the_lowest_form_eV": {"r²SCAN": 0.0}}, {"form": "B", "P": {"neighbours_A": {"Mo": [2.5, 2.59, 2.59, 2.62, 2.68], "Si": [2.62, 2.62, 2.62, 2.75, 3.06, 3.06, 3.3, 3.3]}, "next_atom_beyond_those_A": 4.05, "Voronoi_volume_A3": 14.7, "from_the_nearest_Si_site_A": 0.12, "Bader_charge_e": -0.73}, "emptiest_Si_site_before_it_was_emptied": {"neighbours_A": {"Si": [2.58, 2.63, 2.63, 2.63, 2.63, 3.2, 3.2, 3.2, 3.2], "Mo": [2.6, 2.6, 2.6, 2.6, 2.62]}, "next_atom_beyond_those_A": 4.11, "Voronoi_volume_A3": 13.4}, "nearest_atom_to_that_site_now_A": 2.45, "P_to_that_A": 2.52, "over_the_lowest_form_eV": {"r²SCAN": 0.2}}, {"form": "C", "P": {"neighbours_A": {"Mo": [2.52, 2.56, 2.56, 2.56, 2.62], "Si": [2.59, 2.67, 2.67, 2.67, 2.78, 3.22, 3.22, 3.23, 3.23]}, "next_atom_beyond_those_A": 4.09, "Voronoi_volume_A3": 13.5, "from_the_nearest_Si_site_A": 0.02, "Bader_charge_e": -0.75}, "emptiest_Si_site_before_it_was_emptied": {"neighbours_A": {"Si": [2.58, 2.63, 2.63, 2.63, 2.63, 3.2, 3.2, 3.2, 3.2], "Mo": [2.6, 2.6, 2.6, 2.6, 2.62]}, "next_atom_beyond_those_A": 4.11, "Voronoi_volume_A3": 13.4}, "nearest_atom_to_that_site_now_A": 2.44, "P_to_that_A": 4.53, "over_the_lowest_form_eV": {"r²SCAN": 0.26}}, {"form": "D", "P": {"neighbours_A": {"Mo": [2.55, 2.55, 2.57, 2.57, 2.62], "Si": [2.59, 2.67, 2.67, 2.7, 2.7]}, "next_atom_beyond_those_A": 3.19, "Voronoi_volume_A3": 13.5, "from_the_nearest_Si_site_A": 0.03, "Bader_charge_e": -0.76}, "emptiest_Si_site_before_it_was_emptied": {"neighbours_A": {"Si": [2.58, 2.63, 2.63, 2.63, 2.63, 3.2, 3.2, 3.2, 3.2], "Mo": [2.6, 2.6, 2.6, 2.6, 2.62]}, "next_atom_beyond_those_A": 4.11, "Voronoi_volume_A3": 13.4}, "nearest_atom_to_that_site_now_A": 2.46, "P_to_that_A": 5.24, "over_the_lowest_form_eV": {"r²SCAN": 0.28}}, {"form": "E", "P": {"neighbours_A": {"Si": [2.33, 2.33], "Mo": [2.37, 2.37]}, "next_atom_beyond_those_A": 2.8, "Voronoi_volume_A3": 16.2, "from_the_nearest_Si_site_A": 1.42, "Bader_charge_e": -0.96}, "emptiest_Si_site_before_it_was_emptied": {"neighbours_A": {"Si": [2.58, 2.63, 2.63, 2.63, 2.63, 3.2, 3.2, 3.2, 3.2], "Mo": [2.6, 2.6, 2.6, 2.6, 2.62]}, "next_atom_beyond_those_A": 4.11, "Voronoi_volume_A3": 13.4}, "nearest_atom_to_that_site_now_A": 1.43, "P_to_that_A": 1.43, "over_the_lowest_form_eV": {"r²SCAN": 0.72}}], "main_hops": [{"hop": 1, "between_forms": ["B", "E"], "atoms_that_move_A": [["P", 1.32]], "P_at_the_top": {"neighbours_A": {"Mo": [2.33, 2.38, 2.66], "Si": [2.36, 2.48, 2.86]}, "next_atom_beyond_those_A": 2.99, "Voronoi_volume_A3": 16.2, "Bader_charge_e": -0.74}, "top_over_its_two_ends_eV": {"r²SCAN": [0.57, 0.04]}, "top_over_the_lowest_form_eV": {"r²SCAN": 0.76}}, {"hop": 2, "between_forms": ["B", "C"], "atoms_that_move_A": [["Si", 2.29]], "Si_at_the_top": {"neighbours_A": {"Mo": [2.36, 2.36], "Si": [2.55, 2.56, 2.65, 2.65]}, "next_atom_beyond_those_A": 3.15, "Voronoi_volume_A3": 16.5, "Bader_charge_e": 0.09}, "top_over_its_two_ends_eV": {"r²SCAN": [0.57, 0.5]}, "top_over_the_lowest_form_eV": {"r²SCAN": 0.76}}, {"hop": 3, "between_forms": ["D", "one that isn't listed"], "atoms_that_move_A": [["Si", 2.33]], "Si_at_the_top": {"neighbours_A": {"Mo": [2.36, 2.36], "Si": [2.55, 2.55, 2.63, 2.65]}, "next_atom_beyond_those_A": 3.15, "Voronoi_volume_A3": 16.4, "Bader_charge_e": 0.09}, "top_over_the_lowest_form_eV": {"r²SCAN": 0.82}}, {"hop": 4, "between_forms": ["D", "C"], "atoms_that_move_A": [["Si", 2.34]], "Si_at_the_top": {"neighbours_A": {"Mo": [2.36, 2.36], "Si": [2.48, 2.49, 2.69, 2.72]}, "next_atom_beyond_those_A": 3.06, "Voronoi_volume_A3": 16.4, "Bader_charge_e": 0.07}, "top_over_its_two_ends_eV": {"r²SCAN": [0.57, 0.59]}, "top_over_the_lowest_form_eV": {"r²SCAN": 0.86}}], "lowest_route_in_any_direction": {"hops_in_a_repeat": 16, "repeat_A": 3.2, "highest_hop": 4, "migration_barrier_eV": {"r²SCAN": 0.86, "PBEsol": 0.82, "RPBE": 0.77}}}], "at_the_interface": [{"defect": "P in place of Si, with one Si vacancy", "searched": {"PET-MAD": {"starts": 178, "forms": 145, "paths": 270}, "r²SCAN": {"forms": 13, "paths": 6}}, "forms": [{"form": "A", "P": {"height_A": -1.35, "neighbours_A": {"Ti": [2.41], "Mo": [2.44, 2.46, 2.49, 2.49], "Si": [2.5, 2.67, 2.69, 2.69, 3.07, 3.07]}, "next_atom_beyond_those_A": 3.91, "Voronoi_volume_A3": 12.8, "from_the_nearest_Si_site_A": 0.04, "Bader_charge_e": -0.95}, "emptiest_Si_site_before_it_was_emptied": {"height_A": -1.41, "neighbours_A": {"Mo": [2.44, 2.6, 2.64, 2.64], "Si": [2.45, 2.56, 2.56, 2.57, 3.03, 3.03], "Ti": [2.47]}, "next_atom_beyond_those_A": 3.97, "Voronoi_volume_A3": 12.9}, "nearest_atom_to_that_site_now_A": 2.27, "P_to_that_A": 5.19, "over_the_lowest_form_eV": {"r²SCAN": 0.0}}, {"form": "B", "P": {"height_A": -0.84, "neighbours_A": {"Mo": [2.39, 2.39, 2.62], "Ti": [2.55, 2.58, 2.58]}, "next_atom_beyond_those_A": 3.16, "Voronoi_volume_A3": 16.0, "from_the_nearest_Si_site_A": 0.8, "Bader_charge_e": -1.24}, "emptiest_Si_site_before_it_was_emptied": {"height_A": -1.41, "neighbours_A": {"Mo": [2.44, 2.6, 2.64, 2.64], "Si": [2.45, 2.56, 2.56, 2.57, 3.03, 3.03], "Ti": [2.47]}, "next_atom_beyond_those_A": 3.97, "Voronoi_volume_A3": 12.9}, "nearest_atom_to_that_site_now_A": 1.87, "P_to_that_A": 1.87, "over_the_lowest_form_eV": {"r²SCAN": 0.08}}, {"form": "C", "P": {"height_A": -1.04, "neighbours_A": {"Mo": [2.52, 2.52, 2.6, 2.68], "Ti": [2.6, 2.6], "Si": [2.62, 2.72, 2.82, 2.82]}, "next_atom_beyond_those_A": 3.28, "Voronoi_volume_A3": 14.1, "from_the_nearest_Si_site_A": 0.03, "Bader_charge_e": -1.04}, "emptiest_Si_site_before_it_was_emptied": {"height_A": -1.39, "neighbours_A": {"Mo": [2.46, 2.58, 2.62, 2.62], "Si": [2.46, 2.59, 2.59, 2.6, 3.04, 3.04], "Ti": [2.47]}, "next_atom_beyond_those_A": 3.96, "Voronoi_volume_A3": 13.1}, "nearest_atom_to_that_site_now_A": 2.28, "P_to_that_A": 4.54, "over_the_lowest_form_eV": {"r²SCAN": 0.63}}, {"form": "D", "P": {"height_A": -1.05, "neighbours_A": {"Mo": [2.48, 2.48, 2.52, 2.68], "Ti": [2.63, 2.63], "Si": [2.63, 2.76, 2.77, 2.77]}, "next_atom_beyond_those_A": 3.24, "Voronoi_volume_A3": 13.8, "from_the_nearest_Si_site_A": 0.06, "Bader_charge_e": -1.01}, "emptiest_Si_site_before_it_was_emptied": {"height_A": -1.1, "neighbours_A": {"Mo": [2.59, 2.59, 2.65, 2.66], "Si": [2.6, 2.64, 2.7, 2.7], "Ti": [2.69, 2.69]}, "next_atom_beyond_those_A": 3.24, "Voronoi_volume_A3": 14.2}, "nearest_atom_to_that_site_now_A": 2.25, "P_to_that_A": 5.14, "over_the_lowest_form_eV": {"r²SCAN": 1.57}}, {"form": "E", "P": {"height_A": -0.66, "neighbours_A": {"Mo": [2.33, 2.44], "Ti": [2.34, 2.65]}, "next_atom_beyond_those_A": 2.93, "Voronoi_volume_A3": 17.6, "from_the_nearest_Si_site_A": 1.4, "Bader_charge_e": -1.05}, "emptiest_Si_site_before_it_was_emptied": {"height_A": -1.07, "neighbours_A": {"Si": [2.57, 2.68, 2.69, 2.69], "Mo": [2.58, 2.58, 2.67, 2.69], "Ti": [2.68, 2.68]}, "next_atom_beyond_those_A": 3.26, "Voronoi_volume_A3": 14.2}, "nearest_atom_to_that_site_now_A": 1.52, "P_to_that_A": 1.52, "over_the_lowest_form_eV": {"r²SCAN": 2.07}}], "main_hops": [{"hop": 1, "between_forms": ["one that isn't listed", "one that isn't listed"], "atoms_that_move_A": [["Si", 2.54], ["Si", 2.17]], "Si_at_the_top": {"height_A": -1.34, "neighbours_A": {"Mo": [2.41, 2.44, 2.91], "Si": [2.47, 2.48], "Ti": [2.72]}, "next_atom_beyond_those_A": 3.19, "Voronoi_volume_A3": 17.6, "Bader_charge_e": -0.3}, "top_over_the_lowest_form_eV": {"r²SCAN": 2.05}}, {"hop": 2, "between_forms": ["C", "E"], "atoms_that_move_A": [["Si", 2.16], ["P", 1.5]], "P_at_the_top": {"height_A": -0.69, "neighbours_A": {"Mo": [2.36, 2.47], "Ti": [2.36]}, "next_atom_beyond_those_A": 2.71, "Voronoi_volume_A3": 17.5, "Bader_charge_e": -1.03}, "top_over_its_two_ends_eV": {"r²SCAN": [1.46, 0.02]}, "top_over_the_lowest_form_eV": {"r²SCAN": 2.09}}, {"hop": 3, "between_forms": ["B", "D"], "atoms_that_move_A": [["Si", 2.58], ["Si", 2.34]], "Si_at_the_top": {"height_A": -1.34, "neighbours_A": {"Mo": [2.41, 2.42], "Si": [2.44, 2.5], "Ti": [2.72]}, "next_atom_beyond_those_A": 3.03, "Voronoi_volume_A3": 17.6, "Bader_charge_e": -0.29}, "top_over_its_two_ends_eV": {"r²SCAN": [2.04, 0.54]}, "top_over_the_lowest_form_eV": {"r²SCAN": 2.11}}], "lowest_route_along_[-111]": {"hops_in_a_repeat": 16, "repeat_A": {"[-111]": 4.54, "the normal to [-111]": 7.84}, "highest_hop": 3, "migration_barrier_eV": {"r²SCAN": 2.11, "PBEsol": 2.09, "RPBE": 1.95}}, "lowest_route_along_the_normal_to_[-111]": {"hops_in_a_repeat": 16, "repeat_A": {"[-111]": 4.54, "the normal to [-111]": 7.84}, "highest_hop": 3, "migration_barrier_eV": {"r²SCAN": 2.11, "PBEsol": 2.09, "RPBE": 1.95}}}], "result": {"in the perfect crystal": {"migration_barrier_eV": {"r²SCAN": 0.86, "PBEsol": 0.82, "RPBE": 0.77}}, "along [-111]": {"migration_barrier_eV": {"r²SCAN": 2.11, "PBEsol": 2.09, "RPBE": 1.95}}, "along the normal to [-111]": {"migration_barrier_eV": {"r²SCAN": 2.11, "PBEsol": 2.09, "RPBE": 1.95}}, "segregation_energy_eV_negative_if_bound": {"r²SCAN": -1.45, "PBEsol": -1.39, "RPBE": -1.35}, "easiest_top_over_the_lowest_state_in_the_perfect_crystal_eV": {"r²SCAN": 0.66, "PBEsol": 0.69, "RPBE": 0.6}, "easiest_direction_less_the_perfect_crystal_eV": {"r²SCAN": 1.26, "PBEsol": 1.26, "RPBE": 1.18}, "agreement": "The methods agree on the sign. In r²SCAN, PBEsol and RPBE the migration barrier is higher along the interface. They span 0.08 eV, or 6% of the largest.", "with_the_segregation_energy_counted": {"about": "That difference plus the segregation energy is the change in the activation energy of the flux that this defect carries, while it's dilute and in equilibrium with the perfect crystal. A strongly bound one soon fills its sites, and then gains less. Another defect may carry more.", "easiest_direction_less_the_perfect_crystal_eV": {"r²SCAN": -0.19, "PBEsol": -0.13, "RPBE": -0.17}, "agreement": "The methods agree on the sign. In r²SCAN, PBEsol and RPBE that flux has a lower activation energy along the interface. They span 0.06 eV, or 32% of the largest."}, "log10_rates": {"about": "The common logarithm of (kT/h) exp(−E/kT), per second, with that migration barrier as E. The prefactor is assumed, and entropies and correlation are left out, so it may be off by a few powers of ten. It's for a defect that is already there.", "at_100_C": {"easiest direction": {"r²SCAN": -15.6, "PBEsol": -15.3, "RPBE": -13.4, "spread": 2.2}, "perfect crystal": {"r²SCAN": 1.3, "PBEsol": 1.8, "RPBE": 2.5, "spread": 1.2}}, "at_400_C": {"easiest direction": {"r²SCAN": -2.7, "PBEsol": -2.5, "RPBE": -1.5, "spread": 1.2}, "perfect crystal": {"r²SCAN": 6.7, "PBEsol": 7.0, "RPBE": 7.4, "spread": 0.7}}}}, "structures": {"of": "P in place of Si, with one Si vacancy, at the interface, relaxed in r²SCAN", "cell_A": [[9.0347, 0.0, 0.0], [4.4959, 7.8367, 0.0], [1.122, 0.6498, 23.1592]], "interface_at_z_A": 11.58, "symbols": "Mo Mo Mo Mo N N N N N N N N N Ti Ti Ti Ti Ti Ti Ti Ti Ti Si Si Si Si Si Si Si Si Mo Mo Mo Mo Mo Mo Mo Mo Mo Mo Mo Mo Mo Mo Mo Mo Mo Mo Mo Mo Ti Ti Ti Ti Ti Ti Ti Ti Ti N N N N N N N N N Ti Ti Ti Ti Ti Ti Ti Ti Ti N N N N N N N N N Ti Ti Ti Ti Ti Ti Ti Ti Ti Si Si Si Si Si Si Si Si Si Si Si Si Si Si Si Si Si Si Si Si Si Si Si Si Si Si Si Si Si Si Si Si Si Si Si Si Si Si P", "lowest_form_A": [[6.08, 7.78, 22.3], [10.6, 7.78, 22.23], [3.84, 3.87, 22.32], [8.34, 3.87, 22.3], [10.6, 6.02, 18.74], [7.62, 0.83, 18.73], [9.1, 3.43, 18.81], [4.58, 6.04, 18.8], [1.58, 0.82, 18.81], [3.08, 3.43, 18.8], [7.6, 6.05, 18.8], [4.58, 0.82, 18.74], [6.09, 3.43, 18.8], [9.11, 5.2, 19.95], [10.59, 7.78, 19.71], [7.58, 2.53, 19.94], [12.1, 5.19, 19.9], [13.57, 7.78, 19.94], [10.6, 2.55, 20.03], [6.1, 5.18, 20.01], [7.62, 7.78, 19.95], [4.6, 2.54, 19.9], [3.79, 1.31, 22.15], [10.63, 2.57, 22.5], [8.43, 1.29, 22.16], [6.06, 2.59, 22.18], [6.07, 5.16, 22.48], [12.87, 6.44, 22.18], [10.64, 5.1, 22.15], [8.3, 6.46, 22.19], [6.11, 5.18, 1.38], [10.61, 5.18, 1.35], [3.85, 1.25, 1.35], [8.35, 1.25, 1.39], [7.23, 3.22, 3.64], [2.71, 3.22, 3.65], [9.48, 7.13, 3.63], [4.96, 7.13, 3.64], [8.37, 1.26, 5.91], [3.85, 1.25, 5.9], [10.61, 5.18, 5.9], [6.1, 5.18, 5.92], [4.97, 7.14, 8.2], [9.48, 7.13, 8.16], [2.74, 3.23, 8.13], [7.24, 3.22, 8.2], [6.09, 5.18, 10.45], [10.6, 5.3, 10.39], [3.95, 1.19, 10.39], [8.22, 1.18, 10.4], [4.59, 2.58, 12.71], [6.09, 5.17, 12.96], [7.56, 7.76, 12.69], [7.59, 2.57, 12.75], [9.07, 5.16, 12.69], [10.58, 7.77, 12.64], [10.61, 2.56, 12.52], [12.13, 5.16, 12.71], [13.62, 7.77, 12.75], [6.09, 1.69, 13.86], [7.6, 4.29, 13.93], [9.08, 6.9, 13.85], [9.12, 1.69, 13.84], [10.6, 4.29, 13.83], [12.1, 6.91, 13.86], [3.07, 1.69, 13.83], [4.57, 4.29, 13.93], [6.08, 6.92, 13.93], [4.6, 0.81, 15.02], [6.08, 3.4, 15.13], [7.62, 6.06, 15.12], [7.59, 0.81, 15.04], [9.11, 3.42, 15.07], [10.6, 6.05, 15.02], [1.58, 0.82, 15.07], [3.07, 3.42, 15.06], [4.55, 6.05, 15.13], [10.59, 7.78, 16.28], [7.62, 2.56, 16.33], [9.1, 5.15, 16.32], [13.62, 7.8, 16.33], [10.61, 2.56, 16.32], [12.1, 5.15, 16.32], [7.57, 7.8, 16.32], [4.56, 2.56, 16.32], [6.09, 5.17, 16.37], [9.07, 6.9, 17.53], [6.1, 1.7, 17.53], [7.59, 4.3, 17.63], [12.12, 6.91, 17.53], [9.1, 1.68, 17.58], [10.61, 4.3, 17.57], [6.08, 6.91, 17.63], [3.09, 1.69, 17.57], [4.59, 4.3, 17.61], [8.36, 6.49, 1.31], [6.08, 7.78, 1.36], [3.83, 6.48, 1.36], [10.59, 7.78, 1.31], [6.1, 2.56, 1.36], [3.82, 3.86, 1.42], [1.61, 2.58, 1.43], [8.35, 3.87, 1.36], [9.49, 4.53, 3.64], [7.22, 5.82, 3.66], [4.98, 4.53, 3.67], [11.72, 5.82, 3.64], [7.24, 0.61, 3.66], [4.96, 1.9, 3.64], [2.73, 0.6, 3.64], [9.48, 1.9, 3.66], [10.63, 2.57, 5.93], [8.35, 3.87, 5.94], [6.12, 2.58, 5.92], [3.83, 3.86, 5.95], [12.89, 6.49, 5.92], [10.59, 7.78, 5.9], [8.36, 6.48, 5.9], [6.08, 7.78, 5.94], [2.72, 0.64, 8.23], [9.51, 1.92, 8.27], [7.26, 0.62, 8.12], [4.97, 1.92, 8.17], [4.96, 4.52, 8.27], [11.75, 5.82, 8.17], [9.51, 4.5, 8.23], [7.21, 5.82, 8.23], [8.29, 6.45, 10.46], [6.03, 8.11, 10.5], [12.92, 6.46, 10.48], [6.11, 2.62, 10.48], [3.55, 3.7, 10.54], [8.61, 3.66, 10.5], [10.6, 7.78, 10.23]], "top_of_the_easiest_route_A": [[6.08, 7.78, 22.3], [10.6, 7.78, 22.23], [3.84, 3.87, 22.32], [8.34, 3.87, 22.3], [10.6, 6.02, 18.74], [7.62, 0.83, 18.73], [9.1, 3.43, 18.81], [4.58, 6.04, 18.8], [1.58, 0.82, 18.81], [3.08, 3.43, 18.8], [7.6, 6.05, 18.8], [4.58, 0.82, 18.74], [6.09, 3.43, 18.8], [9.11, 5.2, 19.95], [10.59, 7.78, 19.71], [7.58, 2.53, 19.94], [12.1, 5.19, 19.9], [13.57, 7.78, 19.94], [10.6, 2.55, 20.03], [6.1, 5.18, 20.01], [7.62, 7.78, 19.95], [4.6, 2.54, 19.9], [3.79, 1.31, 22.15], [10.63, 2.57, 22.5], [8.43, 1.29, 22.16], [6.06, 2.59, 22.18], [6.07, 5.16, 22.48], [12.87, 6.44, 22.18], [10.64, 5.1, 22.15], [8.3, 6.46, 22.19], [6.1, 5.16, 1.38], [10.6, 5.15, 1.34], [3.84, 1.22, 1.34], [8.34, 1.22, 1.38], [7.22, 3.16, 3.63], [2.7, 3.16, 3.64], [9.46, 7.08, 3.62], [4.95, 7.08, 3.63], [8.34, 1.18, 5.89], [3.82, 1.18, 5.88], [10.6, 5.09, 5.89], [6.08, 5.1, 5.89], [4.95, 7.02, 8.16], [9.44, 7.03, 8.12], [2.7, 3.12, 8.15], [7.21, 3.12, 8.16], [5.95, 4.9, 10.44], [10.67, 5.02, 10.39], [3.86, 1.24, 10.39], [8.27, 1.18, 10.39], [4.63, 2.64, 12.71], [6.12, 5.24, 12.93], [7.62, 7.86, 12.78], [7.59, 2.62, 12.76], [9.12, 5.19, 12.7], [10.63, 7.87, 12.69], [10.62, 2.62, 12.66], [12.17, 5.18, 12.71], [13.61, 7.82, 12.75], [6.11, 1.75, 13.89], [7.63, 4.34, 13.93], [9.12, 6.95, 13.82], [9.12, 1.73, 13.88], [10.61, 4.34, 13.87], [12.13, 6.94, 13.85], [3.1, 1.74, 13.88], [4.6, 4.34, 13.93], [6.1, 6.98, 13.91], [4.62, 0.85, 15.05], [6.1, 3.44, 15.12], [7.62, 6.09, 15.11], [7.61, 0.85, 15.06], [9.11, 3.46, 15.09], [10.61, 6.08, 15.03], [1.59, 0.84, 15.09], [3.09, 3.46, 15.08], [4.58, 6.09, 15.11], [10.6, 7.8, 16.3], [7.62, 2.58, 16.34], [9.12, 5.18, 16.33], [13.62, 7.82, 16.34], [10.62, 2.58, 16.34], [12.11, 5.18, 16.33], [7.59, 7.82, 16.33], [4.58, 2.58, 16.34], [6.1, 5.19, 16.37], [9.08, 6.91, 17.54], [6.1, 1.71, 17.54], [7.59, 4.31, 17.63], [12.12, 6.92, 17.54], [9.11, 1.69, 17.59], [10.61, 4.31, 17.58], [6.08, 6.92, 17.63], [3.09, 1.7, 17.58], [4.6, 4.32, 17.61], [8.35, 6.46, 1.31], [6.08, 7.76, 1.36], [3.82, 6.46, 1.36], [10.59, 7.75, 1.3], [6.1, 2.54, 1.35], [3.81, 3.83, 1.41], [1.6, 2.55, 1.42], [8.34, 3.84, 1.36], [9.48, 4.48, 3.63], [7.2, 5.77, 3.64], [4.97, 4.48, 3.65], [11.71, 5.77, 3.63], [7.22, 0.55, 3.64], [4.95, 1.84, 3.62], [2.72, 0.55, 3.62], [9.46, 1.85, 3.65], [10.61, 2.5, 5.91], [8.33, 3.78, 5.92], [6.1, 2.49, 5.9], [3.81, 3.79, 5.9], [12.87, 6.41, 5.93], [10.56, 7.7, 5.91], [8.34, 6.41, 5.88], [6.06, 7.7, 5.9], [2.69, 0.54, 8.17], [9.43, 1.78, 8.14], [7.22, 0.5, 8.16], [4.96, 1.8, 8.17], [4.95, 4.42, 8.17], [11.72, 5.74, 8.18], [9.47, 4.44, 8.23], [7.21, 5.66, 8.19], [7.16, 6.98, 10.24], [12.91, 6.52, 10.49], [10.49, 7.56, 10.25], [6.15, 2.34, 10.49], [10.55, 2.27, 10.21], [8.41, 3.8, 10.53], [3.68, 3.73, 10.56]]}, "run_times": ["search for forms and paths on the learned potential PET-MAD (134 atoms): 1,297 s on 16 vCPUs (AMD EPYC).", "force constants on the learned potential PET-MAD, from which DFT's optimiser starts, 7 runs (134 atoms): 31 to 282 s each on 8 vCPUs (AMD EPYC, Intel Xeon).", "r²SCAN relaxations of forms, paths and saddles in the DFT code, 7 runs (134 atoms): 14 to 281 s each on one H100.", "search for forms and paths on the learned potential PET-MAD, 13 runs (80 to 134 atoms): 3 to 376 s each on 8 vCPUs (AMD EPYC, Intel Xeon).", "r²SCAN single point, with a search for lower electronic states, in the DFT code, 10 runs (134 to 432 atoms): 37 to 69 s each on one H100.", "PBEsol stresses of the perfect crystal, for its lattice, in the DFT code (3 atoms): 20 s on 16 vCPUs (AMD EPYC).", "PBEsol single point, with a search for lower electronic states, in the DFT code, 5 runs (134 to 432 atoms): 20 to 35 s each on one H100.", "RPBE stresses of the perfect crystal, for its lattice, in the DFT code (3 atoms): 19 s on 16 vCPUs (AMD EPYC).", "RPBE single point, with a search for lower electronic states, in the DFT code, 5 runs (134 to 432 atoms): 22 to 32 s each on one H100.", "r²SCAN single point, with a search for lower electronic states, in the DFT code (135 atoms): 41 s on one H200.", "PBEsol single point, with a search for lower electronic states, in the DFT code (135 atoms): 19 s on one H200.", "RPBE single point, with a search for lower electronic states, in the DFT code (135 atoms): 23 s on one H200.", "r²SCAN relaxations of forms, paths and saddles in the DFT code, 9 runs (80 atoms): 97 to 541 s each on 8 vCPUs (AMD EPYC 9755, Intel Xeon).", "r²SCAN single point, with a search for lower electronic states, in the DFT code, 12 runs (80 to 81 atoms): 231 to 560 s each on 8 vCPUs (AMD EPYC, AMD EPYC 9755, Intel Xeon).", "PBEsol single point, with a search for lower electronic states, in the DFT code, 6 runs (80 to 81 atoms): 78 to 269 s each on 8 vCPUs (AMD EPYC, AMD EPYC 9755, Intel Xeon).", "RPBE single point, with a search for lower electronic states, in the DFT code, 6 runs (80 to 81 atoms): 99 to 329 s each on 8 vCPUs (AMD EPYC, AMD EPYC 9755, Intel Xeon).", "r²SCAN relaxation (80 atoms): 79 s on 8 vCPUs (AMD EPYC 9755).", "rev-vdW-DF2 stresses of the perfect crystal, for its lattice, in the DFT code (3 atoms): 36 s on 16 vCPUs (Intel Xeon).", "rev-vdW-DF2 single point, with a search for lower electronic states, in the DFT code, 2 runs (80 to 81 atoms): 112 to 173 s each on 8 vCPUs (AMD EPYC, AMD EPYC 9755).", "r²SCAN relaxation (431 atoms): 16 s on one H100.", "rev-vdW-DF2 single point, with a search for lower electronic states, in the DFT code, 2 runs (431 to 432 atoms): 25 to 34 s each on one H100."]}